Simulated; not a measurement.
{"reaction": "Hf(MeCp)2(CH3)2 + Si(O)(OSiH3)2 → Hf(OSi(CH3)(OSiH3)2)(MeCp)2(CH3)", "site": "Si(O)(OSiH3)2 stands for a silanone, which is an Si=O. The surface is silica.", "what": "Addition across Si=O. It breaks Hf–C, and makes Hf–O and Si–C.", "abbreviations": {"MeCp": "methylcyclopentadienyl, C6H7"}, "about": "In area-selective deposition, unwanted growth often starts at a few sites or flaws of the surface that should stay bare. This is one first reaction at such a site, of a precursor, a fragment of one, an inhibitor, a co-reactant or a by-product. The second reactant is a small molecule that stands for one site of a surface, and its other groups only cap the bonds that would go on into the solid. It's free in the gas, so it lacks the solid's stiffness, crowding and neighbouring sites, and a cap that bends round and binds can set a value or a trend. Each molecule is taken as a monomer, though some dimerise, as many of Al's do. The entropies and rates are those of two free molecules, so they don't give a chance of sticking to a surface. The reaction was listed by rule, so the same pair may react faster in another way, and its molecules may never have been made. A complex may be held by a cap, and needn't be the lowest. Formulas show which atoms were joined at the start, and no multiple bonds.", "method": {"program": "PySCF 2.15.1, in Gaussian basis sets with density fitting. Elements beyond Kr have scalar-relativistic core potentials, and lighter ones no relativity.", "search": "The learned potential OrbMol-v2 searched each molecule's shapes, conformers and spins. It sought the path from random guesses with the bonds half made, and by drawing the free molecules together, and followed each saddle down on both sides. Isomers of one complex are taken to interconvert freely.", "structures": "The lowest few forms of each molecule and the lowest path's saddles were relaxed in ωB97X-D3(BJ), in def2-TZVP with def2-SVP on C and H. So were that path's intermediates, and the reactants' complex and the deepest one where the potential binds them by over 34 kJ/mol, in one whole spin. That functional also gave the harmonic vibrations (by finite differences), the dipoles, the Mayer bond orders and the Hirshfeld charges, whose free atoms are spherical, spin-restricted Hartree–Fock ones.", "energies": "Single points on those structures in def2-TZVPD, with no counterpoise correction. ωB97M-V is the main method, and each molecule has the spin that is lowest in it. Open shells are unrestricted, and so is a singlet saddle, pair's complex or molecule with a partly filled d shell, where ωB97X-D3(BJ) finds that lower. Those states were tested for stability only in that functional, from which the others start. The d⁰ molecules of Cr, Ru and Os were tested too, unless a doubt says otherwise, but are taken as open shells only where all four functionals prefer that by 8 kJ/mol or more, since exact exchange favours it. Other singlet molecules are restricted and untested. r²SCAN has no exact exchange, and usually puts barriers too low. Spin–orbit coupling is left out, but for the levels of free O, OH and halogen atoms, which are from separate first-order PBE0 runs in our DFT code.", "thermal_terms": "Ideal gases at 1 bar, of rigid rotors with unscaled harmonic vibrations, each in one conformer. The entropy of modes under about 100 cm⁻¹ is damped by Grimme's formula. All the methods share these terms.", "rates": "Transition-state theory from the free reactants over each saddle, with Eckart's tunnelling. That is in series with their meeting, as hard spheres 5 Å across, and with the products' parting, by detailed balance with such a meeting (or for a single product, with its falling apart at kT/h). They're forward rates, in the limit of high pressure, with any complex in a steady state. An error of 10 kJ/mol changes one eightfold at 300 °C. The shared entropies' error can be tenfold too, and isn't in the spread."}, "known_errors": ["Against measurements on small molecules, ωB97M-V missed three of our five marks. Its reaction enthalpies are off by 7 kJ/mol on average (8%) in 27 cases with no transition metal, which passed, and by 20 (24%) in 14 with one, which missed. Its 16 rates of abstraction are off threefold on average, which passed. Its 12 other rates are off twentyfold, and their changes between like cases by 106%, which missed. The worst are its only two of transition metals: Ti(NMe2)4 with NH3 is ten million times too slow, for no known reason, and Fe(CO)4 with H2, which changes spin, 20,000 times too fast. Its 20 activation energies are off by 7 kJ/mol (42%), which missed. In that order CCSD(T), which lacks that Ti case, is off by 6%, 16%, elevenfold, eightfold and 21%. Four more cases have no calculated rate. Nearly all the rates are of silanes and germanes, and none is of Mo, W, Ru, Rh or Ir, nor of an exchange between centres, a silylation, an addition to an oxo or a transfer of O.", "In 47 random cases with a rate, most of them small, a separate search from other random starts gave one over ten times higher in 1 (2%), by 300,000 times, and over ten times lower in 2.", "DFT refines only the potential's lowest saddle for a stage, unless that fails. ", "No site's model was checked against a measurement on a surface. So a small difference between two sites may be chance."], "molecules": {"Hf(MeCp)2(CH3)2": {"spin": "singlet", "reacting_bonds": ["Hf–C 2.26 Å, order 1.08"], "charges_e": ["Hf +0.53"], "dipole_D": 1.94, "symmetry_number": 2}, "Si(O)(OSiH3)2": {"spin": "singlet", "dipole_D": 2.97, "symmetry_number": 2}, "Hf(OSi(CH3)(OSiH3)2)(MeCp)2(CH3)": {"spin": "singlet", "reacting_bonds": ["Hf–O 1.98 Å, order 0.89", "Si–C 1.85 Å, order 1.23"], "charges_e": ["Hf +0.58", "Si +0.53"], "dipole_D": 2.45, "symmetry_number": 1}}, "the_parted_bond_in_the_product": "Hf–C 4.55 Å, order 0.00", "reaction_enthalpy_at_298_K_kJ_mol": {"ωB97M-V": -401.2, "PW6B95-D3(BJ)": -403.3, "PBE0-D3(BJ)": -404.7, "r²SCAN-D4": -396.8, "range": "7.9 kJ/mol, 2% of their mean size", "signs": "agree"}, "of_which_zero_point_kJ_mol": 10.6, "reaction_entropy_at_298_K_J_mol_K": -199.6, "ωB97M-V_reaction_free_energy_at_1_bar_kJ_mol": {"100 °C": -325.9, "200 °C": -304.8, "300 °C": -283.7, "400 °C": -262.6}, "paths": [{"whole_spin": "singlet", "tries": 88, "path": "The lowest found. A lower one may exist.", "stages": [{"no_barrier": "On the potential the free reactants can fall together into the product with no barrier. ωB97X-D3(BJ) single points at 23 places on that approach, from +7 to -412 kJ/mol over those molecules in their lowest spins, show none over 4 kJ/mol, though one between two of them wouldn't show, and that functional and basis tend to bind more than ωB97M-V does."}], "lowest_complexes_found": [{"what": "the reactants' complex", "enthalpy_over_the_free_reactants_at_298_K_kJ_mol": {"ωB97M-V": -104.5, "PW6B95-D3(BJ)": -109.9, "PBE0-D3(BJ)": -116.4, "r²SCAN-D4": -106.1, "range": "11.9 kJ/mol, 11% of their mean size", "signs": "agree"}, "entropy_at_298_K_J_mol_K": -211.2, "parting": ["Hf–C 2.46 Å, order 0.66"], "forming": ["Hf–O 4.43 Å, order 0.00", "Si–C 1.93 Å, order 0.85"], "charge_on_the_first_reactants_atoms_e": 0.55}]}], "rates": {"no_saddle": "The methods enter only by the reaction's free energy, so their agreement says nothing of the rate's error.", "°C": [100, 200, 300, 400], "log10_rate_constant_cm3_per_molecule_and_s": {"hard spheres": [-9.7, -9.6, -9.6, -9.5]}, "ωB97M-V_log10_chance_per_collision": [0.0, 0.0, 0.0, 0.0], "ωB97M-V_limited_at_300_°C_by": "the reactants' meeting, so this is only a ceiling, and the need to line up can make the real rate far lower"}, "run_times": ["search over shapes, conformers and spins, with the learned potential OrbMol-v2, 2 runs (35 to 47 atoms): 327 to 780 s each on 16 vCPUs (AMD EPYC).", "ωB97X-D3(BJ) relaxations and vibrations, and single points in four functionals, in PySCF (35 atoms): 4,568 s on 16 vCPUs (AMD EPYC).", "search over shapes, conformers and spins, with the learned potential OrbMol-v2 (12 atoms): 47 s on 4 vCPUs (AMD EPYC).", "ωB97X-D3(BJ) relaxations and vibrations, and single points in four functionals, in PySCF (12 atoms): 532 s on 8 vCPUs (AMD EPYC).", "ωB97X-D3(BJ) relaxations and vibrations, and single points in four functionals, in PySCF (47 atoms): 21,454 s on 32 vCPUs (AMD EPYC).", "search for a reaction's path, with the learned potential OrbMol-v2 (47 atoms): 4,126 s on 16 vCPUs (AMD EPYC).", "ωB97X-D3(BJ) single points along a path, in PySCF (47 atoms): 2,081 s on 32 vCPUs (AMD EPYC).", "ωB97X-D3(BJ) relaxation of a complex, its vibrations, and single points in four functionals, in PySCF (47 atoms): 16,170 s on 32 vCPUs (AMD EPYC)."]}